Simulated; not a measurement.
{"property": "segregation of a dopant, solute or vacancy to a planar fault", "host": "RuAl", "host_structure": "B2", "fault": "antiphase boundary on (1 1 2), with a shift of 1/2[1 1 -1]", "guest": "Mg on a site of Ru", "series": ["Guests on sites of Ru at the antiphase boundary on (1 1 2), with a shift of 1/2[1 1 -1] in B2 RuAl"], "definition": "A segregation energy is that of the cell with the guest at a site, less that with it at the reference, 11.6 Å from the fault's middle. A negative one means that the fault binds the guest. As the clean fault relaxed, its two sides moved 0.5 Å sideways from the ideal structure's.", "method": "r²SCAN, with plane waves and PAW, in a fixed periodic cell of 160 sites, in which the faults lie 24 Å apart and the guest 8.4 Å from its images. The learned potential PET-MAD, which knows no charge, relaxed 15 starts, with the guest or its neighbours pushed off each site. r²SCAN relaxed every atom, from each ideal site, keeping each start's symmetry. The plane waves faded out smoothly about a cutoff of 450 eV, with Gaussian smearing of 0.2 eV, and energies are taken to zero width. It was relaxed on 3×3×1 k-points, and its energy is on 9×7×2. The DFT code's search for lower electronic states ran on each final structure, on the coarser mesh, and included magnetic ones. PBEsol and RPBE repeated the main sites as single points on r²SCAN's structures, at 360 and 360 eV. The structures were scaled by 0.998 for PBEsol and 1.013 for RPBE, which brings the pure host to that functional's own volume. There is no spin–orbit coupling, and no vibration or temperature. Neighbours are listed out to 3.15 Å, or to 1.22 times the nearest one's distance if that is more.", "known_errors": "These segregation energies haven't been checked against measurements. Wider or longer cells, or denser k-meshes, moved the energies of ten substitutional solutes in nonmagnetic elemental metals by 0.005 eV (5%) on average, and at most by 0.02. Larger cells weren't tried in compounds. A search with three times the starts and no symmetry changed one of 13 cases drawn at random, none of them an interstitial, by over 0.01 eV. That was Ni in TiN, by 0.06, which can leave its site in several directions. A metal's expansion is an estimate, corrected by the finer mesh's stress and a guessed stiffness, and can differ by 0.05 Å from its relaxed structure's.", "segregation_energy_on_the_site_nearest_the_fault's_middle_eV": {"r2SCAN": -0.342, "PBEsol": -0.351, "RPBE": -0.295}, "agreement": "The methods agree on the sign. They span 0.056, or 17% of their mean size.", "sites": [{"height_ang": -0.59, "segregation_energy_eV": {"r2SCAN": -0.342, "PBEsol": -0.351, "RPBE": -0.295}, "r2SCAN": {"without_the_guest": {"neighbours_ang": "2 Ru at 2.499, 1 Al at 2.580, 1 Al at 2.591, 1 Al at 2.643, 2 Al at 2.650, 1 Ru at 2.697, 2 Ru at 2.894, 1 Al at 2.903, 1 Ru at 2.975", "bader_charge_e": -1.26}, "neighbours_ang": "2 Ru at 2.596, 1 Ru at 2.648, 1 Al at 2.667, 1 Al at 2.674, 2 Al at 2.716, 1 Al at 2.793, 1 Ru at 2.914, 1 Al at 2.958, 2 Ru at 2.966", "move_off_the_site_ang": 0.14, "bader_charge_e": 1.58, "segregation_on_the_coarser_mesh_eV": -0.338}}, {"height_ang": -1.69, "segregation_energy_eV": {"r2SCAN": 0.543, "PBEsol": 0.486, "RPBE": 0.489}, "r2SCAN": {"without_the_guest": {"neighbours_ang": "2 Al at 2.511, 1 Al at 2.589, 1 Al at 2.594, 2 Al at 2.648, 1 Ru at 2.697, 1 Al at 2.722, 1 Al at 2.814, 2 Ru at 2.894, 1 Ru at 3.060, 2 Ru at 3.076", "bader_charge_e": -2.3}, "neighbours_ang": "1 Al at 2.660, 2 Al at 2.693, 1 Ru at 2.707, 2 Al at 2.709, 1 Al at 2.745, 1 Al at 2.759, 1 Ru at 2.842, 2 Ru at 2.907, 2 Ru at 2.952, 1 Al at 3.105", "move_off_the_site_ang": 0.17, "bader_charge_e": 1.58, "segregation_on_the_coarser_mesh_eV": 0.522}}, {"height_ang": -3.02, "segregation_energy_eV": {"r2SCAN": 0.625}, "r2SCAN": {"without_the_guest": {"neighbours_ang": "1 Al at 2.486, 2 Al at 2.516, 1 Al at 2.580, 3 Al at 2.590, 1 Al at 2.602, 1 Ru at 2.975, 2 Ru at 2.997, 1 Ru at 3.002, 2 Ru at 3.076", "bader_charge_e": -2.39}, "neighbours_ang": "2 Al at 2.673, 1 Al at 2.693, 4 Al at 2.708, 1 Al at 2.729, 1 Ru at 2.867, 2 Ru at 2.898, 1 Ru at 2.960, 2 Ru at 3.048", "move_off_the_site_ang": 0.07, "bader_charge_e": 1.57, "segregation_on_the_coarser_mesh_eV": 0.616}}, {"height_ang": -10.35, "segregation_energy_eV": {"r2SCAN": -0.005}, "r2SCAN": {"without_the_guest": {"neighbours_ang": "8 Al at 2.583, 6 Ru at 2.983", "bader_charge_e": -2.12}, "neighbours_ang": "2 Al at 2.708, 4 Al at 2.730, 2 Al at 2.740, 3 Ru at 2.908, 3 Ru at 2.913", "move_off_the_site_ang": 0.0, "bader_charge_e": 1.57, "segregation_on_the_coarser_mesh_eV": 0.005}}, {"height_ang": -11.57, "role": "the reference", "stands_at_eV": 0.0, "r2SCAN": {"without_the_guest": {"neighbours_ang": "8 Al at 2.583, 6 Ru at 2.983", "bader_charge_e": -2.12}, "neighbours_ang": "2 Al at 2.708, 4 Al at 2.729, 2 Al at 2.744, 6 Ru at 2.911", "move_off_the_site_ang": 0.0, "bader_charge_e": 1.57}}], "relaxation_volume_at_the_reference_from_the_cell's_pressure_r2SCAN_ang3": 5.6, "clean_fault_r2SCAN": {"energy_mJ_per_m2": 942, "expansion_along_the_normal_ang": 0.1, "volume_for_each_site_ang3": 13.33}, "perfect_crystal_r2SCAN": {"space_group": "Pm-3m (221)", "unstrained_cell_to_which_the_indices_refer": {"a_ang": 2.983, "b_ang": 2.983, "c_ang": 2.983, "alpha": 90.0, "beta": 90.0, "gamma": 90.0}, "bulk_modulus_at_fixed_shape_and_sites_GPa": 220}, "structures_r2SCAN": {"about": "The atoms are those nearest the guest, in Å from it, with z along the fault's normal.", "cell_ang": [[8.438, 0.0, 0.0], [0.0, 10.334, 0.0], [0.0, -1.344, 24.459]], "at_a_height_of_-0.59_ang": ["Mg 0.000 0.000 0.000", "Ru 2.177 0.632 1.265", "Ru -2.177 0.632 1.265", "Ru 0.000 -1.132 2.393", "Al 0.000 -2.665 -0.105", "Al 0.000 2.670 -0.146", "Al 2.161 -0.868 -1.398", "Al -2.161 -0.868 -1.398", "Al 0.000 0.985 -2.613", "Ru 0.000 -1.617 -2.424", "Al 0.000 1.455 2.576", "Ru 2.118 1.720 -1.163", "Ru -2.118 1.720 -1.163", "Al 2.101 -1.965 1.339", "Al -2.101 -1.965 1.339", "Al 2.104 3.176 1.360", "Al -2.104 3.176 1.360", "Ru 2.120 -3.436 -1.167", "Ru -2.120 -3.436 -1.167", "Ru 4.219 0.034 -0.095", "Ru 2.109 0.099 -3.738", "Ru -2.109 0.099 -3.738", "Al 2.107 -0.305 3.729", "Al -2.107 -0.305 3.729", "Ru 0.000 3.531 -2.481", "Al 0.000 -3.702 2.573", "Ru 0.000 4.070 2.383"], "at_the_reference": ["Mg 0.000 0.000 0.000", "Al 0.000 -2.708 -0.001", "Al 0.000 2.708 -0.002", "Al -2.227 0.915 1.286", "Al -2.226 -0.911 -1.290", "Al 2.227 0.915 1.286", "Al 2.226 -0.911 -1.290", "Al 0.000 0.917 -2.585", "Al 0.000 -0.915 2.587", "Ru -2.058 -1.677 1.192", "Ru 0.000 1.675 2.379", "Ru 2.058 -1.677 1.192", "Ru 0.000 -1.673 -2.382", "Ru -2.058 1.680 -1.194", "Ru 2.058 1.680 -1.194", "Ru 4.219 -0.001 0.001", "Ru -2.115 -3.454 -1.226", "Ru 2.115 -3.454 -1.226", "Ru 0.000 -3.455 2.445", "Ru -2.115 0.005 3.668", "Ru -2.115 3.458 1.223", "Ru 2.115 0.005 3.668", "Ru 2.115 3.458 1.223", "Ru 0.000 3.457 -2.447", "Ru -2.116 0.001 -3.672", "Ru 2.116 0.001 -3.672"]}, "run_times": ["r²SCAN relaxation of the perfect crystal, in the DFT code (2 atoms): 15 s on 8 vCPUs (AMD EPYC).", "a search of a boundary's structures on the learned potential PET-MAD (40 atoms): 31 s on 16 vCPUs (Intel Xeon).", "r²SCAN relaxation of a fault, with single points of it and of the perfect crystal, in the DFT code (40 atoms): 887 s on 16 vCPUs (AMD EPYC).", "a search of a guest's sites and forms on the learned potential PET-MAD (160 atoms): 58 s on 16 vCPUs (AMD EPYC).", "r²SCAN runs of the wide cell without a guest, in the DFT code, 2 runs (160 atoms): 277 to 278 s each on 16 vCPUs (AMD EPYC, Intel Xeon 6975P-C).", "r²SCAN relaxation and single point of a guest at one site, in the DFT code, 5 runs (160 atoms): 1,562 to 5,893 s each on 16 vCPUs (Intel Xeon, Intel Xeon 6975P-C).", "PBEsol search for the perfect crystal's volume, in the DFT code (2 atoms): 6 s on 8 vCPUs (AMD EPYC).", "PBEsol single points on r²SCAN's structures, in the DFT code, 3 runs (160 atoms): 663 to 905 s each on 16 vCPUs (Intel Xeon, Intel Xeon 6975P-C).", "RPBE search for the perfect crystal's volume, in the DFT code (2 atoms): 9 s on 8 vCPUs (AMD EPYC).", "RPBE single points on r²SCAN's structures, in the DFT code, 3 runs (160 atoms): 641 to 855 s each on 16 vCPUs (AMD EPYC 9755, Intel Xeon 6975P-C)."]}